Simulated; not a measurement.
{"film": "amorphous Ga₂O₃", "defect": "an oxygen vacancy", "series": "Oxygen vacancies in amorphous Ga₂O₃, from site to site", "method": "Plane-wave PAW DFT in our DFT code, at the one k-point (¼, ¼, ¼) and at the film's own fixed lattice. r²SCAN found the structures, with the middle of a smooth cutoff at 330 eV in the searches and then at 540 eV. HSE06, DD-PBE0 and HISS are single points at those structures, at 510 eV. DD-PBE0 has 1/ε∞ = 0.307 of exact exchange, by the film's calculated ε∞, and HISS is a double range-separated hybrid. An even number of electrons was relaxed without spin, and then tested for a lower magnetic state in r²SCAN, but in the hybrids only at saddles with a narrow gap. \"HSE06, relaxed\" is no single point, but has each structure converged again in HSE06. At each charge DFT relaxed starting structures about the site, and for a full shell that stayed there a learned potential proposed more. The lowest form at the site was taken, which needn't be the lowest in the cell. Where hops were searched, it then settled, step by step, into any lower minimum that it reaches with its electrons kept, either over less than 0.2 eV or, if that minimum is no hop away, by a way no higher than its lowest hop. Values are for the settled form unless they say otherwise. A vacancy lies at that O site of the perfect film which is left over when all O are matched to those by the least movement, so it can move while trapped electrons stay on some of the same metals. An ionised one often settles at another site, and its main level then includes that move. Annealing, which wasn't done, would let an ionised one find lower sites and the glass close up further about it, and so raise its levels. A hop moves an O or H by over 1.5 Å to another site, or changes what an H is bonded to. It keeps any trapped electrons at every minimum and saddle on its way, and in r²SCAN has a barrier back of at least 0.15 eV. Its barrier is r²SCAN's highest saddle over the start, with no zero-point energy or correction for images. Where it has several, those within 0.1 eV of that one were tested too, and some lower ones, as where its prefactor is large. Its rate adds the waiting time over any of them that lengthens the wait by a quarter or more in some method. An untested one may still be the slowest. A rate is along that one way, and counts no time in any minimum but the start. A hop's end may fall further. A single hop may be undone, so these aren't the activation energies of diffusion. Climbing-image nudged elastic bands (NEBs) ran towards the likeliest neighbouring minima. A saddle was sought at each hump, and any that converged was relaxed down both sides, until saddles, or NEBs with no hump, joined the two ends, or a few rounds had run. The lowest hops found are given, with each sort of end in turn. Rates are from harmonic transition-state theory with quantum modes and no thermal expansion, times Skodje and Truhlar's tunnelling factor for a parabolic barrier. A prefactor is one saddle's rate divided by exp(−barrier/kT), so it includes the zero-point energy, which the barrier leaves out. Every method's rate has r²SCAN's prefactor, in which any other mode within 15 cm⁻¹ of zero counts as 15. The modes are the whole cell's, at the lower cutoff. Structures and charges are r²SCAN's. In, Ga and Zn count as bonded to O within 2.65, 2.35 and 2.5 Å, and to H within 2.45, 2.2 and 2.25. A bond to O is broken or made if it passes that by 0.15 Å on both sides. Coordinates are in Å from the O, the vacant site, the H or the middle of two H.", "film's_making": "The film is modelled by 8 cubic, periodic and stoichiometric cells of 180 atoms, with no surface and no hydrogen of their own. A learned potential cooled each from a melt, at 10 K/ps from 1,900 to 700 K, at no pressure. r²SCAN relaxed the cells to zero pressure, though a cube keeps a shear stress of about 1 GPa, and aged them: it put a vacancy (neutral, and +2) or a proton at each O, or a hydride beside each metal atom, relaxed, undid that and relaxed again, and kept any form that was over 0.04 eV lower with no O–O or metal–metal bond. A wider search can still find lower ones. A sputtered or ALD film isn't made so, and its structure may differ.", "known_errors": "At 34 sites r²SCAN's search was repeated with twice the effort and another seed. Of their 50 lowest barriers, 37 stayed within 0.05 eV. The rest moved by a median of 24%, and three several-fold, mostly as the defect began in another form. At the full cutoff and with opposite finite differences, 12 hops' r²SCAN prefactors moved by 0.08 of a decade (root mean square; 20%), but the harmonic approximation itself wasn't tested. Converged again in cells eight times as large, in r²SCAN at the lower cutoff, 61 barriers moved by 0.10 eV (root mean square; 12% of their mean), and most where the defect rearranges the film widely. Nine more had saddles whose filled level lay over r²SCAN's conduction edge or within 0.3 eV of it, and at least four of those ionised. Even with their electrons kept at the defect, the nine fell by 25% on average (17% in HSE06 at those structures), and two by over 75%. At the same structures, 31 r²SCAN barriers differed in VASP by 0.05 eV (root mean square; 6%). Against the RPA at the same structures, 36 barriers of defects with H were on average 12% lower in r²SCAN, and 7 to 8% in HSE06 and DD-PBE0, while HISS's scattered by 12%. For 24 of bare vacancies, the root mean square difference was 5% in HSE06 and DD-PBE0, 10% in r²SCAN and 14% in HISS. ", "lab_check": "We found no measured barrier or rate that is known to be this defect's, so these values are unchecked. Models of films' anneals and transistors' drift that were built on like calculations have missed their tests against measurements.", "cell": {"atoms": "Ga72 O108", "side_Å": 12.95, "film's_density_g/cm³": 5.26}, "site": "cell 1, site 80 (Ga3), an O that was chosen at random, apart from its cell's others", "charges": [{"charge": "+2", "start": {"vacant_O_site_in_the_perfect_film,_which_isn't_the_chosen_one": {"its_metals_(and_how_many_O_each_has)": "Ga at 1.81 Å (4 O), Ga at 1.86 Å (5 O), Ga at 1.94 Å (5 O)", "Bader_charge_e": -1.34, "electron's_potential_energy_over_the_mean_at_O_eV": 0.01}}, "search": "25 relaxations at neighbouring places, 81 NEBs and 77 saddles", "hops": [{"hop": "the vacancy moves", "saddles_on_the_way": 3, "at_the_highest": "a rearrangement on the way", "film's_change": {"furthest_move": "O by 2.14 Å", "move_over_0.5_Å": "14 O and 9 Ga", "bonds_broken": "8 Ga–O", "bonds_made": "7 Ga–O"}, "saddle": {"its_unstable_mode_moves_most": "O", "moving_O's_metals": "Ga at 1.81 Å (5 O), Ga at 1.81 Å (4 O)", "atoms_within_3.5_Å_of_the_moving_O_xyz": "O 0.00 0.00 0.00; Ga 0.52 -0.24 -1.71; Ga -0.62 -0.33 1.67; Ga 2.06 -1.26 0.91; O 2.42 -0.34 -1.02; O -1.32 0.51 -2.25; O 0.57 -1.68 2.04; Ga -1.75 1.80 -1.03; O 2.35 0.68 1.39; O -2.75 0.79 0.09; O -0.22 1.21 2.63; O 0.38 -1.90 -2.53; O -0.56 3.09 -0.60; Ga 2.88 1.44 -0.19; O -2.33 -0.69 2.33; Ga -3.20 -0.64 -1.06; O 1.03 0.85 -3.18; O -2.23 -2.00 -1.77; O 1.97 -2.89 -0.12", "imaginary_wavenumber_cm⁻¹": 119}, "end": {"metals_about_the_emptied_site": "Ga3"}, "end_over_the_start_eV": {"r²SCAN": -0.02, "HSE06": -0.01, "DD-PBE0": -0.09, "HISS": -0.11, "HSE06, relaxed": 0.0}, "barrier_eV": {"r²SCAN": 0.51, "HSE06": 0.53, "DD-PBE0": 0.5, "HISS": 0.5, "HSE06, relaxed": 0.54}, "barrier's_range_across_methods": {"eV": 0.04, "percent_of_their_mean": 8}, "zero-point_change_eV": 0.01, "other_saddles_that_slow_it": [{"over_r²SCAN's_highest_eV": {"r²SCAN": -0.04, "HSE06": -0.02, "DD-PBE0": -0.02, "HISS": 0.01}, "imaginary_wavenumber_cm⁻¹": 93, "zero-point_change_eV": 0.01, "prefactor_THz": {"100 °C": 5.5, "250 °C": 6.5, "400 °C": 7.1}}, {"over_r²SCAN's_highest_eV": {"r²SCAN": -0.04, "HSE06": -0.06, "DD-PBE0": -0.09, "HISS": -0.13}, "imaginary_wavenumber_cm⁻¹": 75, "zero-point_change_eV": 0.03, "prefactor_THz": {"100 °C": 2.2, "250 °C": 2.9, "400 °C": 3.3}}], "rates": {"100 °C": {"prefactor_THz": 6.5, "log10_of_the_rate_per_second": {"r²SCAN": 5.6, "HSE06": 5.4, "DD-PBE0": 5.9, "HISS": 5.7, "HSE06, relaxed": 5.2}, "range_in_decades": 0.7}, "250 °C": {"prefactor_THz": 7.8, "log10_of_the_rate_per_second": {"r²SCAN": 7.6, "HSE06": 7.4, "DD-PBE0": 7.8, "HISS": 7.7, "HSE06, relaxed": 7.3}, "range_in_decades": 0.5}, "400 °C": {"prefactor_THz": 8.4, "log10_of_the_rate_per_second": {"r²SCAN": 8.7, "HSE06": 8.6, "DD-PBE0": 8.8, "HISS": 8.8, "HSE06, relaxed": 8.4}, "range_in_decades": 0.4}}, "notes": ["Its rates count the other saddles given too, while the barrier and the prefactor beside them are those of r²SCAN's highest alone. A height over it is from single points at both saddles, as the search left them, with spin tested only at a narrow gap. Relaxed HSE06 takes HSE06's."]}, {"hop": "the vacancy moves", "saddles_on_the_way": 6, "film's_change": {"furthest_move": "O by 2.37 Å", "move_over_0.5_Å": "19 O and 13 Ga", "bonds_broken": "14 Ga–O", "bonds_made": "15 Ga–O"}, "saddle": {"its_unstable_mode_moves_most": "O", "moving_O's_metals": "Ga at 1.74 Å (4 O), Ga at 1.82 Å (4 O)", "atoms_within_3.5_Å_of_the_moving_O_xyz": "O 0.00 0.00 0.00; Ga -0.37 -0.40 1.65; Ga 1.10 -0.18 -1.44; O 1.88 1.44 -0.84; O -2.10 -1.05 1.42; O -0.14 -0.23 -2.82; Ga 0.91 2.80 -0.07; O 0.67 -1.51 2.63; O -0.53 2.82 -1.26; O 1.53 -2.76 -0.02; O -1.43 -2.47 -1.45; O -0.70 0.95 3.01; O -2.51 1.94 0.90; Ga -2.15 -2.55 0.24", "imaginary_wavenumber_cm⁻¹": 60}, "end": {"metals_about_the_emptied_site": "Ga3"}, "end_over_the_start_eV": {"r²SCAN": 0.96, "HSE06": 0.94, "DD-PBE0": 0.83, "HISS": 0.67, "HSE06, relaxed": 0.94}, "barrier_eV": {"r²SCAN": 1.26, "HSE06": 1.25, "DD-PBE0": 1.15, "HISS": 0.98, "HSE06, relaxed": 1.27}, "barrier's_range_across_methods": {"eV": 0.29, "percent_of_their_mean": 24}, "zero-point_change_eV": 0.07, "rates": {"100 °C": {"prefactor_THz": 0.33, "log10_of_the_rate_per_second": {"r²SCAN": -5.6, "HSE06": -5.3, "DD-PBE0": -4.0, "HISS": -1.7, "HSE06, relaxed": -5.6}, "range_in_decades": 3.9}, "250 °C": {"prefactor_THz": 0.55, "log10_of_the_rate_per_second": {"r²SCAN": -0.4, "HSE06": -0.3, "DD-PBE0": 0.7, "HISS": 2.3, "HSE06, relaxed": -0.5}, "range_in_decades": 2.8}, "400 °C": {"prefactor_THz": 0.69, "log10_of_the_rate_per_second": {"r²SCAN": 2.4, "HSE06": 2.5, "DD-PBE0": 3.2, "HISS": 4.5, "HSE06, relaxed": 2.4}, "range_in_decades": 2.2}}}, {"hop": "the vacancy moves", "saddles_on_the_way": 4, "film's_change": {"furthest_move": "O by 2.37 Å", "move_over_0.5_Å": "11 O and 7 Ga", "bonds_broken": "13 Ga–O", "bonds_made": "12 Ga–O"}, "saddle": {"its_unstable_mode_moves_most": "O", "moving_O's_metals": "Ga at 1.75 Å (4 O), Ga at 1.77 Å (4 O)", "atoms_within_3.5_Å_of_the_moving_O_xyz": "O 0.00 0.00 0.00; Ga -0.34 -1.68 0.38; Ga 0.28 1.68 -0.50; O 0.12 2.42 1.19; O -1.16 2.14 -1.63; O 0.50 -2.76 -0.89; O -2.20 -1.99 0.36; O -0.65 -0.12 2.94; Ga -0.98 1.60 2.43; O 0.40 -2.54 1.85; O 0.15 -0.56 -3.17; O 1.37 2.33 -1.80; Ga -2.74 1.29 -1.47; Ga 0.93 -2.02 -2.53; O 3.08 1.25 0.70", "imaginary_wavenumber_cm⁻¹": 100}, "end": {"metals_about_the_emptied_site": "Ga3"}, "end_over_the_start_eV": {"r²SCAN": 1.1, "HSE06": 1.12, "DD-PBE0": 1.06, "HISS": 1.05, "HSE06, relaxed": 1.13}, "barrier_eV": {"r²SCAN": 1.57, "HSE06": 1.57, "DD-PBE0": 1.48, "HISS": 1.39, "HSE06, relaxed": 1.58}, "barrier's_range_across_methods": {"eV": 0.19, "percent_of_their_mean": 12}, "zero-point_change_eV": 0.07, "rates": {"100 °C": {"prefactor_THz": 0.62, "log10_of_the_rate_per_second": {"r²SCAN": -9.5, "HSE06": -9.4, "DD-PBE0": -8.2, "HISS": -7.0, "HSE06, relaxed": -9.6}, "range_in_decades": 2.5}, "250 °C": {"prefactor_THz": 1.0, "log10_of_the_rate_per_second": {"r²SCAN": -3.1, "HSE06": -3.1, "DD-PBE0": -2.2, "HISS": -1.4, "HSE06, relaxed": -3.2}, "range_in_decades": 1.8}, "400 °C": {"prefactor_THz": 1.3, "log10_of_the_rate_per_second": {"r²SCAN": 0.3, "HSE06": 0.4, "DD-PBE0": 1.1, "HISS": 1.7, "HSE06, relaxed": 0.3}, "range_in_decades": 1.4}}}, {"hop": "the vacancy moves", "saddles_on_the_way": 3, "film's_change": {"furthest_move": "O by 2.57 Å", "move_over_0.5_Å": "15 O and 7 Ga", "bonds_broken": "14 Ga–O", "bonds_made": "13 Ga–O"}, "saddle": {"its_unstable_mode_moves_most": "O", "moving_O's_metals": "Ga at 1.88 Å (4 O), Ga at 2.00 Å (4 O), Ga at 2.07 Å (5 O), Ga at 2.29 Å (5 O)", "atoms_within_3.5_Å_of_the_moving_O_xyz": "O 0.00 0.00 0.00; Ga 1.62 0.93 -0.24; Ga 0.43 -1.86 0.60; Ga -0.52 0.91 1.79; Ga -1.92 0.70 -1.05; O -2.28 0.51 0.77; O 1.16 1.78 1.38; O 2.50 -0.67 -0.57; O 0.02 -0.64 2.71; O -1.48 -0.51 -2.39; O -1.37 -2.47 0.67; O 1.00 -2.84 -0.84; Ga -2.48 -1.27 1.49; O 1.99 2.08 -1.60; Ga 2.05 -1.93 -2.04", "imaginary_wavenumber_cm⁻¹": 59}, "end": {"metals_about_the_emptied_site": "Ga3"}, "end_over_the_start_eV": {"r²SCAN": 1.66, "HSE06": 1.7, "DD-PBE0": 1.68, "HISS": 1.73, "HSE06, relaxed": 1.71}, "barrier_eV": {"r²SCAN": 1.82, "HSE06": 1.87, "DD-PBE0": 1.87, "HISS": 1.95, "HSE06, relaxed": 1.88}, "barrier's_range_across_methods": {"eV": 0.13, "percent_of_their_mean": 7}, "zero-point_change_eV": 0.0, "rates": {"100 °C": {"prefactor_THz": 24.0, "log10_of_the_rate_per_second": {"r²SCAN": -11.2, "HSE06": -11.8, "DD-PBE0": -11.9, "HISS": -13.0, "HSE06, relaxed": -12.0}, "range_in_decades": 1.8}, "250 °C": {"prefactor_THz": 27.0, "log10_of_the_rate_per_second": {"r²SCAN": -4.1, "HSE06": -4.5, "DD-PBE0": -4.6, "HISS": -5.4, "HSE06, relaxed": -4.7}, "range_in_decades": 1.3}, "400 °C": {"prefactor_THz": 29.0, "log10_of_the_rate_per_second": {"r²SCAN": -0.1, "HSE06": -0.5, "DD-PBE0": -0.6, "HISS": -1.1, "HSE06, relaxed": -0.6}, "range_in_decades": 1.0}}}]}, {"charge": "0", "start": {"vacant_O_site_in_the_perfect_film": {"its_metals_(and_how_many_O_each_has)": "Ga at 1.83 Å (4 O), Ga at 1.93 Å (5 O), Ga at 1.95 Å (5 O)", "Bader_charge_e": -1.32, "electron's_potential_energy_over_the_mean_at_O_eV": -0.22}, "trapped_electrons": {"of_the_highest_filled_level": "Ga with 3 O has 21% (and gains 0.65 e), Ga with 3 O has 19% (and gains 0.64 e)", "closest_of_those_metals": "Ga–Ga at 2.45 Å, against 3.22 in the perfect film"}}, "search": "14 relaxations at neighbouring places, 37 NEBs and 37 saddles", "ionising": "It can give electrons to the conduction band. In r²SCAN the lowest such way found has its top 0.97 eV over the start. That is only an upper bound, and has no rate, since the band lies well over its true edge at this k-point. That way is lower than any hop that was found at this charge, so in r²SCAN it would probably ionise first.", "hops": [{"hop": "the vacancy moves", "saddles_on_the_way": 3, "film's_change": {"furthest_move": "O by 2.72 Å", "move_over_0.5_Å": "2 O and 3 Ga", "bonds_broken": "6 Ga–O", "bonds_made": "8 Ga–O"}, "saddle": {"its_unstable_mode_moves_most": "O", "moving_O's_metals": "Ga at 1.90 Å (4 O), Ga at 1.92 Å (4 O), Ga at 2.01 Å (4 O)", "atoms_within_3.5_Å_of_the_moving_O_xyz": "O 0.00 0.00 0.00; Ga 0.82 0.81 1.52; Ga -1.14 -1.33 0.78; Ga -0.52 0.98 -1.68; Ga 1.67 -2.15 0.14; O -0.12 -2.73 0.17; O 1.24 1.24 -2.20; O -1.44 -0.60 2.47; O 2.31 1.67 0.75; O -0.50 1.87 2.30; O 1.53 -0.58 2.52; Ga 2.66 1.15 -1.02; O -0.70 -0.34 -3.00; O -2.86 -1.63 0.17", "imaginary_wavenumber_cm⁻¹": 224}, "end": {"trapped_electrons": {"of_the_highest_filled_level": "Ga with 3 O has 21% (and gains 0.60 e), Ga with 3 O has 19% (and gains 0.60 e)", "closest_of_those_metals": "Ga–Ga at 2.76 Å, against 3.33 in the perfect film"}, "metals_about_the_emptied_site": "Ga3"}, "end_over_the_start_eV": {"r²SCAN": -0.14, "HSE06": -0.11, "DD-PBE0": -0.07, "HISS": 0.03, "HSE06, relaxed": -0.11}, "barrier_eV": {"r²SCAN": 1.13, "HSE06": 1.38, "DD-PBE0": 1.51, "HISS": 1.73, "HSE06, relaxed": 1.35}, "barrier's_range_across_methods": {"eV": 0.59, "percent_of_their_mean": 42}, "zero-point_change_eV": -0.11, "rates": {"100 °C": {"prefactor_THz": 1400.0, "log10_of_the_rate_per_second": {"r²SCAN": -0.2, "HSE06": -3.5, "DD-PBE0": -5.3, "HISS": -8.2, "HSE06, relaxed": -3.1}, "range_in_decades": 8.0}, "250 °C": {"prefactor_THz": 900.0, "log10_of_the_rate_per_second": {"r²SCAN": 4.0, "HSE06": 1.7, "DD-PBE0": 0.4, "HISS": -1.7, "HSE06, relaxed": 2.0}, "range_in_decades": 5.7}, "400 °C": {"prefactor_THz": 740.0, "log10_of_the_rate_per_second": {"r²SCAN": 6.4, "HSE06": 4.6, "DD-PBE0": 3.6, "HISS": 2.0, "HSE06, relaxed": 4.8}, "range_in_decades": 4.4}}, "notes": ["At the saddle, in r²SCAN, HSE06, DD-PBE0, HISS and relaxed HSE06, two electrons are unpaired, though the structure was found without spin."]}]}], "note_on_the_runs": "A run of rough relaxations has up to four, with the time of all and the steps of the longest.", "run_times": ["rough r²SCAN relaxations of a search, in our DFT code, 15 runs (179 atoms): 10 to 32 s each on one H200.", "rough r²SCAN bands, with their saddles and descents, in our DFT code, 98 runs (179 atoms): 10 to 58 s each on one H200.", "rough r²SCAN bands, with their saddles and descents, in our DFT code, 20 runs (179 atoms): 175 to 3,636 s each on 8 vCPUs (AMD EPYC, Intel Xeon).", "r²SCAN saddle search and single point, in our DFT code, 3 runs (179 atoms): 273 to 326 s each on 8 vCPUs (AMD EPYC).", "r²SCAN saddle search and single point, in our DFT code, 3 runs (179 atoms): 14 to 21 s each on one H200.", "single points in HSE06, DD-PBE0, HISS, with the search for lower states, in our DFT code, 6 runs (179 atoms): 37 to 70 s each on one H100.", "HSE06 saddle search and single point, in our DFT code, 3 runs (179 atoms): 24 to 39 s each on one H100.", "r²SCAN relaxation and single point, in our DFT code, 3 runs (179 atoms): 169 to 261 s each on 8 vCPUs (AMD EPYC).", "HSE06 relaxation and single point, in our DFT code, 3 runs (179 atoms): 20 to 21 s each on one H100.", "the whole cell's rough r²SCAN force constants, by finite differences, in our DFT code, 9 runs (179 atoms): 181 to 218 s each on one H100.", "single points in HSE06, DD-PBE0, HISS, with the search for lower states, in our DFT code, 4 runs (179 atoms): 37 to 142 s each on one H200.", "HSE06 saddle search and single point, in our DFT code, 2 runs (179 atoms): 28 to 89 s each on one H200.", "r²SCAN relaxation and single point, in our DFT code, 2 runs (179 atoms): 12 to 15 s each on one H200.", "HSE06 relaxation and single point, in our DFT code, 2 runs (179 atoms): 19 to 20 s each on one H200.", "the whole cell's rough r²SCAN force constants, by finite differences, in our DFT code, 3 runs (179 atoms): 175 to 198 s each on one H200.", "single points in r²SCAN, HSE06, DD-PBE0, HISS, with the search for lower states, in our DFT code, 7 runs (179 atoms): 40 to 64 s each on one H100."]}